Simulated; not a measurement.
{"property": "structure and energy of a dislocation's core", "host": "GaP", "host_structure": "zinc-blende", "dislocation": "perfect screw dislocation", "burgers_vector": "1/2⟨110⟩, 3.86 Å long", "line": "⟨110⟩", "form": "a bonding from a further search, split or spread over 8 Å", "series": "The perfect screw dislocation by host and by form, and the dislocations of GaP.", "cell": "A periodic cell of 288 atoms, 7.7 Å long along the line, has two straight dislocations of opposite sign. Each lies 19 Å from the nearest other, and the cell was strained to cancel its mean stress, except along the line. They were begun undissociated, and the cell is too small for widely split partials.", "method": "Plane-wave PAW DFT, at 0 K, with no vibrations or spin–orbit coupling. Every run has a cutoff of 330 eV (the middle of its fade, and below the program's default for many elements) and Gaussian smearing of 0.01 eV. r²SCAN relaxed the structures, at its own lattice. The values in HSE06 and a dielectric-dependent r²SCAN hybrid (10.7% exact exchange, which is 1/ε∞ in r²SCAN) are single points on those. Each supercell's energy follows the DFT code's search for lower electronic states, magnetic ones included. Forces are under 0.005 eV/Å on a 1×1×2 k-mesh that is shifted by a quarter step. The final energies and bands are on Γ-centred meshes, of 1×1×6 in r²SCAN, and 1×1×4 in HSE06 and the dielectric-dependent r²SCAN hybrid.", "search": "Classical potentials, fitted to other crystals of this sort or to this one, relaxed 7580 starts from elasticity, some after heating. DFT relaxed 2 of their low or well-known forms. It also relaxed 3 from further searches in this crystal or its relatives, by DFT or with a potential's help. The learned potential PET-MAD then relaxed 320 random leaps from the lowest, and DFT relaxed 2 of its other forms. Only neutral, stoichiometric cells of this period were tried.", "definition": "Energies are for each Å of one dislocation, as the mean of the two. The excess is over the same atoms in the perfect crystal, and depends on this cell. The core's energy is that less the array's anisotropic elastic energy, such that a lone dipole of width d along x has 2 E_core + 2 K ln(d/b). So it depends on the choice of b as the core's radius. The excess volume is the cell's over the crystal's for the same atoms, at the crystal's length along the line. Forms are compared by the core's energy, with r²SCAN's elastic energies in every method.", "known_errors": "This kind of calculation missed its check against measurements. Only 4 of 11 HSE06 level depths were within a factor of 1.5 (median error 61%), and those of partials in CdTe, ZnSe and GaN, which charge each other in these cells, were 680–850% too deep. r²SCAN matched 9 of 11 imaged forms, no better than guessing, missing AlN's edge and GaN's mixed core. Two spacings in CdTe were 1% and 11% too wide. Energies and bond lengths are unchecked. For the lowest forms of 12 partials and Lomer dislocations, a cell with 1.8 times the atoms changed the core's energy by 0.005 eV/Å (2%) on average, and the array's HSE06 gap by 0.05 eV (5%). Split and metallic cores can change several times as much. In 19 random cases, twice as many leaps from another seed found a lower form twice, by up to 0.015 eV/Å (4%), and once missed the first search's, by 0.07 eV/Å (12%). In 58 tests of r²SCAN, PBEsol and RPBE on small cells, these settings gave forces within 0.5% of those at 600 eV with the default cores.", "doubts": ["Some of these results are doubtful; see the notes after them."], "excess_energy_eV_per_ang": {"r²SCAN": 0.868, "HSE06": 0.853, "dielectric-dependent r²SCAN hybrid": 0.897}, "agreement": "They span 0.044 eV/Å, or 5% of their mean size.", "in_r²SCAN": {"core_energy_eV_per_ang": 0.433, "elastic_energy_eV_per_ang": 0.435, "prefactor_K_eV_per_ang": 0.403, "excess_volume_ang3_per_ang": 2.7, "crystal": {"lattice_ang": {"a": 5.452}, "stiffness_GPa": {"C11": 142, "C12": 61, "C44": 73}}}, "forms": {"energy_over_r²SCAN's_lowest_form_eV_per_ang": {"a bonding from a further search, split or spread over 8 Å": {"r²SCAN": 0.0, "HSE06": 0.0, "dielectric-dependent r²SCAN hybrid": 0.0}, "glide set, reconstructed with a double period": {"r²SCAN": 0.036, "HSE06": 0.043, "dielectric-dependent r²SCAN hybrid": 0.039}, "shuffle set, in the middle of a six-membered ring (rings as seen along the line)": {"r²SCAN": 0.087, "HSE06": 0.094, "dielectric-dependent r²SCAN hybrid": 0.089}}, "agreement": "No method puts another form more than 0.005 eV/Å below r²SCAN's lowest."}, "Kohn_Sham_levels": {"about": "In eV above the perfect crystal's valence edge, as the potential at the atoms farthest from the cores places it, and at the mesh's k-points. Each lowest_empty_level includes any fall that r²SCAN finds on a mesh with 3×3 points across the line, which catches valleys away from Γ. They include the shifts from the array's strain. Where has_gap is false, bands overlap or are partly filled. bands has up to four filled and four empty ones that reach into the gap (in a magnetic cell each is one spin's), each as its lowest and highest level, its filling, and at its end nearest mid-gap its shares within 2.3 bonds of each core (where an even spread gives 0.13).", "r²SCAN": {"crystal's_gap": 1.85, "highest_filled_level": 0.13, "lowest_empty_level": 1.49, "has_gap": true}, "HSE06": {"crystal's_gap": 2.23, "highest_filled_level": 0.16, "lowest_empty_level": 1.94, "has_gap": true, "bands": [[0.05, 0.15, 1.0, 0.45, 0.37], [0.1, 0.16, 1.0, 0.37, 0.45], [1.94, 2.15, 0.0, 0.21, 0.25], [1.98, 2.15, 0.0, 0.27, 0.15], [2.08, 2.61, 0.0, 0.17, 0.33], [2.13, 2.63, 0.0, 0.22, 0.19]]}, "dielectric-dependent r²SCAN hybrid": {"crystal's_gap": 2.35, "highest_filled_level": 0.14, "lowest_empty_level": 2.01, "has_gap": true}}, "structure_in_r²SCAN": {"about": "z is along the line, and y normal to {111}. The atoms nearest to a core are given as element, x, y and z in Å from its middle, and Löwdin charge in e (less the cell's mean). Atoms count as bonded within 1.2 times the crystal's bond, and like ones that share no unlike neighbour within 1.22 times their covalent radii's sum and 1.4 bonds (1.5 if both lack a neighbour).", "cell_ang": [[20.58, -18.91, 1.93], [19.72, 18.91, -1.93], [0.0, 0.0, 7.71]], "one of the two cores": {"period_ang": 7.71, "in_7.71_ang_of_line": {"rings_of_3_4_5_or_7_atoms": {"5": 6}, "atoms_without_their_four_usual_neighbours": {"Ga bonded to 1 Ga and 3 P": 2, "P bonded to 3 Ga and 1 P": 2}}, "shortest_and_longest_bonds_ang": {"Ga–P": [2.31, 2.5], "P–P": [2.26, 2.26], "Ga–Ga": [2.49, 2.49]}, "least_and_greatest_bond_angle_deg": [88, 129], "least_and_greatest_Voronoi_volume_percent_over_the_crystal's": [-4.5, 9.5], "atoms": ["Ga 0.21 0.28 3.04 0.11", "Ga 0.23 0.34 7.14 0.11", "P -0.67 -0.49 5.10 -0.11", "P -1.10 -0.45 1.21 -0.12", "P 2.23 -0.71 0.33 0.00", "P 2.25 -0.73 2.58 0.01", "P 0.57 2.64 2.97 -0.12", "P 0.58 2.67 6.85 -0.12", "Ga -2.77 0.56 4.70 -0.01", "Ga -2.94 0.58 2.22 -0.02", "Ga -1.12 -2.82 4.86 0.12", "Ga -1.22 -2.81 1.00 0.12", "Ga -0.52 3.51 4.95 0.11", "Ga -0.56 3.51 1.12 0.11", "P -0.08 -3.66 6.85 -0.11", "Ga 2.16 -2.98 7.20 0.10", "P -0.10 -3.69 2.94 -0.11", "Ga 2.15 -3.03 3.12 0.10", "P -2.80 2.80 1.39 -0.11", "P -2.75 2.85 5.21 -0.10", "Ga 4.24 0.23 3.64 0.12", "Ga 4.34 0.26 7.69 0.10", "Ga 2.85 3.33 6.41 0.12", "Ga 2.83 3.36 2.54 0.12"]}}, "notes_on_the_results": {"doubts": ["A core is split or spread over 8 Å, so its parts lie nearer to the other dislocation than its middle does, and its energy depends on this cell more than a compact one's.", "The lowest form here is split into two 30° partials, side by side. "]}, "run_times": ["r²SCAN relaxations of a clean dipole's atoms and cell, in the DFT code, 4 runs (288 atoms): 768 to 2,186 s each on 16 vCPUs (AMD EPYC, Intel Xeon).", "r²SCAN band edges of a clean dipole, in the DFT code, 2 runs (288 atoms): 141 to 194 s each on 16 vCPUs (AMD EPYC).", "r²SCAN band edges of a clean dipole, in the DFT code (288 atoms): 1,117 s on 60 vCPUs (AMD EPYC).", "r²SCAN single point of a clean dipole, with a search for lower electronic states, in the DFT code (288 atoms): 276 s on 60 vCPUs (AMD EPYC).", "HSE06 single point of a clean dipole, with a search for lower electronic states, in the DFT code (288 atoms): 1,291 s on 60 vCPUs (AMD EPYC).", "dielectric-dependent r²SCAN hybrid single point of a clean dipole, with a search for lower electronic states, in the DFT code (288 atoms): 1,103 s on 60 vCPUs (AMD EPYC).", "a search for other forms of the cores, with the learned potential PET-MAD, 2 runs (288 atoms): 483 to 647 s each on 16 vCPUs (AMD EPYC, Intel Xeon).", "r²SCAN single point of the perfect supercell, with a search for lower electronic states, in the DFT code (288 atoms): 22 s on one H200.", "HSE06 single point of the perfect supercell, with a search for lower electronic states, in the DFT code (288 atoms): 38 s on one H100.", "dielectric-dependent r²SCAN hybrid single point of the perfect supercell, with a search for lower electronic states, in the DFT code (288 atoms): 58 s on one H200.", "r²SCAN relaxations of a clean dipole's atoms and cell, in the DFT code (288 atoms): 38 s on one H100."]}